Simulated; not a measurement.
{"film": "amorphous In–Ga oxide (In:Ga = 1:1)", "defect": "an oxygen vacancy", "series": "Oxygen vacancies in amorphous In–Ga oxide (In:Ga = 1:1), from site to site", "method": "Plane-wave PAW DFT in our DFT code, at the one k-point (¼, ¼, ¼) and at the film's own fixed lattice. r²SCAN found the structures, with the middle of a smooth cutoff at 330 eV in the searches and then at 540 eV. HSE06, DD-PBE0 and HISS are single points at those structures, at 510 eV. DD-PBE0 has 1/ε∞ = 0.275 of exact exchange, by the film's calculated ε∞, and HISS is a double range-separated hybrid. An even number of electrons was relaxed without spin, and then tested for a lower magnetic state in r²SCAN, but in the hybrids only at saddles with a narrow gap. \"HSE06, relaxed\" is no single point, but has each structure converged again in HSE06. At each charge DFT relaxed starting structures about the site, and for a full shell that stayed there a learned potential proposed more. The lowest form at the site was taken, which needn't be the lowest in the cell. Where hops were searched, it then settled, step by step, into any lower minimum that it reaches with its electrons kept, either over less than 0.2 eV or, if that minimum is no hop away, by a way no higher than its lowest hop. Values are for the settled form unless they say otherwise. A vacancy lies at that O site of the perfect film which is left over when all O are matched to those by the least movement, so it can move while trapped electrons stay on some of the same metals. An ionised one often settles at another site, and its main level then includes that move. Annealing, which wasn't done, would let an ionised one find lower sites and the glass close up further about it, and so raise its levels. A hop moves an O or H by over 1.5 Å to another site, or changes what an H is bonded to. It keeps any trapped electrons at every minimum and saddle on its way, and in r²SCAN has a barrier back of at least 0.15 eV. Its barrier is r²SCAN's highest saddle over the start, with no zero-point energy or correction for images. Where it has several, those within 0.1 eV of that one were tested too, and some lower ones, as where its prefactor is large. Its rate adds the waiting time over any of them that lengthens the wait by a quarter or more in some method. An untested one may still be the slowest. A rate is along that one way, and counts no time in any minimum but the start. A hop's end may fall further. A single hop may be undone, so these aren't the activation energies of diffusion. Climbing-image nudged elastic bands (NEBs) ran towards the likeliest neighbouring minima. A saddle was sought at each hump, and any that converged was relaxed down both sides, until saddles, or NEBs with no hump, joined the two ends, or a few rounds had run. The lowest hops found are given, with each sort of end in turn. Rates are from harmonic transition-state theory with quantum modes and no thermal expansion, times Skodje and Truhlar's tunnelling factor for a parabolic barrier. A prefactor is one saddle's rate divided by exp(−barrier/kT), so it includes the zero-point energy, which the barrier leaves out. Every method's rate has r²SCAN's prefactor, in which any other mode within 15 cm⁻¹ of zero counts as 15. The modes are the whole cell's, at the lower cutoff. Structures and charges are r²SCAN's. In, Ga and Zn count as bonded to O within 2.65, 2.35 and 2.5 Å, and to H within 2.45, 2.2 and 2.25. A bond to O is broken or made if it passes that by 0.15 Å on both sides. Coordinates are in Å from the O, the vacant site, the H or the middle of two H.", "film's_making": "The film is modelled by 8 cubic, periodic and stoichiometric cells of 180 atoms, with no surface and no hydrogen of their own. A learned potential cooled each from a melt, at 10 K/ps from 1,900 to 700 K, at no pressure. r²SCAN relaxed the cells to zero pressure, though a cube keeps a shear stress of about 1 GPa, and aged them: it put a vacancy (neutral, and +2) or a proton at each O, or a hydride beside each metal atom, relaxed, undid that and relaxed again, and kept any form that was over 0.04 eV lower with no O–O or metal–metal bond. A wider search can still find lower ones. A sputtered or ALD film isn't made so, and its structure may differ.", "known_errors": "At 34 sites r²SCAN's search was repeated with twice the effort and another seed. Of their 50 lowest barriers, 37 stayed within 0.05 eV. The rest moved by a median of 24%, and three several-fold, mostly as the defect began in another form. At the full cutoff and with opposite finite differences, 12 hops' r²SCAN prefactors moved by 0.08 of a decade (root mean square; 20%), but the harmonic approximation itself wasn't tested. Converged again in cells eight times as large, in r²SCAN at the lower cutoff, 61 barriers moved by 0.10 eV (root mean square; 12% of their mean), and most where the defect rearranges the film widely. Nine more had saddles whose filled level lay over r²SCAN's conduction edge or within 0.3 eV of it, and at least four of those ionised. Even with their electrons kept at the defect, the nine fell by 25% on average (17% in HSE06 at those structures), and two by over 75%. At the same structures, 31 r²SCAN barriers differed in VASP by 0.05 eV (root mean square; 6%). Against the RPA at the same structures, 36 barriers of defects with H were on average 12% lower in r²SCAN, and 7 to 8% in HSE06 and DD-PBE0, while HISS's scattered by 12%. For 24 of bare vacancies, the root mean square difference was 5% in HSE06 and DD-PBE0, 10% in r²SCAN and 14% in HISS. ", "lab_check": "We found no measured barrier or rate that is known to be this defect's, so these values are unchecked. Models of films' anneals and transistors' drift that were built on like calculations have missed their tests against measurements.", "cell": {"atoms": "In36 Ga36 O108", "side_Å": 13.14, "film's_density_g/cm³": 6.02}, "site": "cell 1, site 124 (In2Ga), an O that was chosen at random, apart from its cell's others, but its defect then led to a lower form of the cell, in which it needn't be a typical one", "charges": [{"charge": "+2", "start": {"vacant_O_site_in_the_perfect_film": {"its_metals_(and_how_many_O_each_has)": "Ga at 1.91 Å (4 O), In at 2.09 Å (5 O), In at 2.26 Å (5 O)", "Bader_charge_e": -1.3, "electron's_potential_energy_over_the_mean_at_O_eV": 0.13}}, "search": "23 relaxations at neighbouring places, 123 NEBs and 140 saddles", "hops": [{"hop": "the vacancy moves", "saddles_on_the_way": 3, "at_the_highest": "a rearrangement on the way", "film's_change": {"furthest_move": "O by 1.66 Å", "move_over_0.5_Å": "8 O, 2 Ga and 2 In", "bonds_broken": "7 In–O and 5 Ga–O", "bonds_made": "4 In–O and 2 Ga–O"}, "saddle": {"its_unstable_mode_moves_most": "O", "moving_O's_metals": "Ga at 1.82 Å (4 O), In at 1.99 Å (5 O)", "atoms_within_3.5_Å_of_the_moving_O_xyz": "O 0.00 0.00 0.00; Ga -1.26 1.20 -0.53; In 1.70 -0.81 0.65; Ga 1.50 1.59 -1.59; O 0.04 2.58 -0.96; O -2.32 -0.01 -1.53; O 2.70 0.35 -0.97; O -2.28 1.97 0.79; Ga -2.40 -1.85 -1.29; O 1.19 -2.05 2.33; O 1.04 0.64 -3.12; O -0.86 -2.45 -2.20; O 0.05 2.81 2.06", "imaginary_wavenumber_cm⁻¹": 116}, "end": {"metals_about_the_emptied_site": "InGa2"}, "end_over_the_start_eV": {"r²SCAN": -0.16, "HSE06": -0.21, "DD-PBE0": -0.22, "HISS": -0.33, "HSE06, relaxed": -0.23}, "barrier_eV": {"r²SCAN": 0.4, "HSE06": 0.36, "DD-PBE0": 0.36, "HISS": 0.31, "HSE06, relaxed": 0.35}, "barrier's_range_across_methods": {"eV": 0.09, "percent_of_their_mean": 26}, "zero-point_change_eV": 0.01, "rates": {"100 °C": {"prefactor_THz": 11.0, "log10_of_the_rate_per_second": {"r²SCAN": 7.6, "HSE06": 8.1, "DD-PBE0": 8.1, "HISS": 8.9, "HSE06, relaxed": 8.3}, "range_in_decades": 1.2}, "250 °C": {"prefactor_THz": 12.0, "log10_of_the_rate_per_second": {"r²SCAN": 9.2, "HSE06": 9.6, "DD-PBE0": 9.6, "HISS": 10.1, "HSE06, relaxed": 9.7}, "range_in_decades": 0.9}, "400 °C": {"prefactor_THz": 13.0, "log10_of_the_rate_per_second": {"r²SCAN": 10.1, "HSE06": 10.4, "DD-PBE0": 10.4, "HISS": 10.8, "HSE06, relaxed": 10.5}, "range_in_decades": 0.7}}}, {"hop": "the vacancy moves", "saddles_on_the_way": 3, "at_the_highest": "a rearrangement on the way", "film's_change": {"furthest_move": "O by 1.92 Å", "move_over_0.5_Å": "10 O, 1 Ga and 1 In", "bonds_broken": "10 In–O", "bonds_made": "7 In–O and 1 Ga–O"}, "saddle": {"its_unstable_mode_moves_most": "O", "moving_O's_metals": "Ga at 1.89 Å (5 O), Ga at 1.95 Å (5 O), In at 2.31 Å (6 O)", "atoms_within_3.5_Å_of_the_moving_O_xyz": "O 0.00 0.00 0.00; Ga -1.46 1.12 0.40; Ga 1.41 1.30 -0.34; In 0.14 -1.24 -1.95; O 0.06 2.59 0.25; O 2.51 0.23 0.70; O 1.88 0.17 -1.83; O -2.70 -0.29 0.11; In 1.57 -1.05 1.97; O -0.94 -2.67 -0.71; Ga -2.55 -2.11 0.12; O -2.07 1.91 2.00", "imaginary_wavenumber_cm⁻¹": 90}, "end": {"metals_about_the_emptied_site": "In3Ga"}, "end_over_the_start_eV": {"r²SCAN": -0.77, "HSE06": -0.72, "DD-PBE0": -0.71, "HISS": -0.63, "HSE06, relaxed": -0.71}, "barrier_eV": {"r²SCAN": 0.81, "HSE06": 0.85, "DD-PBE0": 0.85, "HISS": 0.89, "HSE06, relaxed": 0.85}, "barrier's_range_across_methods": {"eV": 0.08, "percent_of_their_mean": 9}, "zero-point_change_eV": -0.02, "rates": {"100 °C": {"prefactor_THz": 100.0, "log10_of_the_rate_per_second": {"r²SCAN": 3.0, "HSE06": 2.5, "DD-PBE0": 2.5, "HISS": 1.9, "HSE06, relaxed": 2.5}, "range_in_decades": 1.1}, "250 °C": {"prefactor_THz": 100.0, "log10_of_the_rate_per_second": {"r²SCAN": 6.2, "HSE06": 5.8, "DD-PBE0": 5.8, "HISS": 5.4, "HSE06, relaxed": 5.8}, "range_in_decades": 0.8}, "400 °C": {"prefactor_THz": 110.0, "log10_of_the_rate_per_second": {"r²SCAN": 7.9, "HSE06": 7.7, "DD-PBE0": 7.6, "HISS": 7.3, "HSE06, relaxed": 7.6}, "range_in_decades": 0.6}}}, {"hop": "the vacancy moves", "saddles_on_the_way": 4, "at_the_highest": "a rearrangement on the way", "film's_change": {"furthest_move": "O by 2.55 Å", "move_over_0.5_Å": "15 O, 2 Ga and 1 In", "bonds_broken": "7 In–O and 3 Ga–O", "bonds_made": "8 In–O and 4 Ga–O"}, "saddle": {"its_unstable_mode_moves_most": "O", "moving_O's_metals": "Ga at 1.93 Å (5 O), Ga at 2.17 Å (5 O), In at 2.20 Å (6 O)", "atoms_within_3.5_Å_of_the_moving_O_xyz": "O 0.00 0.00 0.00; Ga -1.45 1.23 -0.34; Ga 1.40 1.26 -1.06; In 1.49 -0.93 1.32; O 0.03 2.53 -0.67; O 2.61 0.14 -0.23; O -2.57 -0.21 -0.95; Ga -2.04 -1.85 -0.46; O 1.58 0.16 -2.63; O -2.14 2.03 1.19; O -0.85 -2.62 -1.64; O 1.74 -2.80 0.46; In 0.11 -1.35 -3.04", "imaginary_wavenumber_cm⁻¹": 81}, "end": {"metals_about_the_emptied_site": "InGa3"}, "end_over_the_start_eV": {"r²SCAN": 0.29, "HSE06": 0.33, "DD-PBE0": 0.36, "HISS": 0.45}, "barrier_eV": {"r²SCAN": 1.19, "HSE06": 1.15, "DD-PBE0": 1.16, "HISS": 1.21, "HSE06, relaxed": 1.15}, "barrier's_range_across_methods": {"eV": 0.06, "percent_of_their_mean": 5}, "zero-point_change_eV": -0.03, "rates": {"100 °C": {"prefactor_THz": 210.0, "log10_of_the_rate_per_second": {"r²SCAN": -1.7, "HSE06": -1.2, "DD-PBE0": -1.3, "HISS": -2.0, "HSE06, relaxed": -1.2}, "range_in_decades": 0.8}, "250 °C": {"prefactor_THz": 200.0, "log10_of_the_rate_per_second": {"r²SCAN": 2.9, "HSE06": 3.2, "DD-PBE0": 3.2, "HISS": 2.6, "HSE06, relaxed": 3.2}, "range_in_decades": 0.6}, "400 °C": {"prefactor_THz": 200.0, "log10_of_the_rate_per_second": {"r²SCAN": 5.4, "HSE06": 5.7, "DD-PBE0": 5.6, "HISS": 5.2, "HSE06, relaxed": 5.7}, "range_in_decades": 0.5}}, "notes": ["At the end, relaxing in HSE06 led to another structure, with a move of 1.4 Å, so that has no value."]}], "notes": ["The search ended while the defect was still finding lower forms, so few of this one's hops were tried."]}, {"charge": "0", "start": {"vacant_O_site_in_the_perfect_film": {"its_metals_(and_how_many_O_each_has)": "Ga at 1.91 Å (4 O), In at 2.09 Å (5 O), In at 2.26 Å (5 O)", "Bader_charge_e": -1.3, "electron's_potential_energy_over_the_mean_at_O_eV": 0.13}, "trapped_electrons": {"of_the_highest_filled_level": "In with 3 O has 36% (and gains 0.92 e), In with 4 O has 9% (and gains 0.23 e)", "closest_of_those_metals": "In–In at 2.93 Å, against 3.13 in the perfect film"}}, "search": "14 relaxations at neighbouring places, 19 NEBs and 22 saddles", "ionising": "It can give electrons to the conduction band. In r²SCAN the lowest such way found has its top 0.50 eV over the start. That is only an upper bound, and has no rate, since the band lies well over its true edge at this k-point. That way is lower than any hop that was found at this charge, so in r²SCAN it would probably ionise first.", "hops": [{"hop": "the O about it rearrange, while its electrons stay on the same two metals", "saddles_on_the_way": 1, "film's_change": {"furthest_move": "O by 1.99 Å", "move_over_0.5_Å": "7 O, 1 Ga and 1 In", "bonds_broken": "3 In–O and 2 Ga–O", "bonds_made": "1 In–O and 2 Ga–O"}, "saddle": {"its_unstable_mode_moves_most": "O", "moving_O's_metals": "Ga at 1.80 Å (4 O), In at 2.08 Å (6 O)", "atoms_within_3.5_Å_of_the_moving_O_xyz": "O 0.00 0.00 0.00; Ga -1.22 -1.32 -0.06; In -1.27 1.63 -0.26; O -2.67 -0.33 0.65; O 2.58 -1.11 -0.53; Ga 2.18 -0.35 -2.06; O 1.42 1.22 -2.43; O -1.42 2.01 1.84; O -1.95 -1.74 -1.74; In 0.42 1.47 2.76; O -1.65 1.36 -2.33; O 2.25 1.41 1.76; O -1.28 -2.74 1.17; O -0.88 -0.01 3.37", "imaginary_wavenumber_cm⁻¹": 43}, "end": {"trapped_electrons": {"of_the_highest_filled_level": "In with 3 O has 35% (and gains 0.86 e), In with 5 O has 8% (and gains 0.17 e)", "closest_of_those_metals": "In–In at 2.93 Å, against 3.13 in the perfect film"}, "metals_about_the_emptied_site": "Ga3"}, "end_over_the_start_eV": {"r²SCAN": 1.08, "HSE06": 1.12, "DD-PBE0": 1.14, "HISS": 1.25, "HSE06, relaxed": 1.11}, "barrier_eV": {"r²SCAN": 1.41, "HSE06": 1.4, "DD-PBE0": 1.4, "HISS": 1.45, "HSE06, relaxed": 1.4}, "barrier's_range_across_methods": {"eV": 0.05, "percent_of_their_mean": 4}, "zero-point_change_eV": -0.01, "rates": {"100 °C": {"prefactor_THz": 27.0, "log10_of_the_rate_per_second": {"r²SCAN": -5.6, "HSE06": -5.4, "DD-PBE0": -5.5, "HISS": -6.2, "HSE06, relaxed": -5.5}, "range_in_decades": 0.7}, "250 °C": {"prefactor_THz": 29.0, "log10_of_the_rate_per_second": {"r²SCAN": -0.1, "HSE06": 0.0, "DD-PBE0": -0.1, "HISS": -0.5, "HSE06, relaxed": 0.0}, "range_in_decades": 0.5}, "400 °C": {"prefactor_THz": 30.0, "log10_of_the_rate_per_second": {"r²SCAN": 2.9, "HSE06": 3.0, "DD-PBE0": 3.0, "HISS": 2.6, "HSE06, relaxed": 3.0}, "range_in_decades": 0.4}}}]}], "note_on_the_runs": "A run of rough relaxations has up to four, with the time of all and the steps of the longest.", "run_times": ["rough r²SCAN relaxations of a search, in our DFT code, 19 runs (179 atoms): 84 to 654 s each on 8 vCPUs (AMD EPYC).", "rough r²SCAN bands, with their saddles and descents, in our DFT code, 210 runs (179 atoms): 95 to 3,072 s each on 8 vCPUs (AMD EPYC, Intel Xeon).", "rough r²SCAN relaxations of a search, in our DFT code, 3 runs (179 atoms): 930 to 971 s each on 4 vCPUs (Intel Xeon).", "r²SCAN saddle search and single point, in our DFT code, 5 runs (179 atoms): 216 to 1,153 s each on 8 vCPUs (AMD EPYC, Intel Xeon).", "single points in HSE06, DD-PBE0, HISS, with the search for lower states, in our DFT code, 6 runs (179 atoms): 41 to 58 s each on one H100.", "HSE06 saddle search and single point, in our DFT code, 3 runs (179 atoms): 31 to 39 s each on one H100.", "r²SCAN relaxation and single point, in our DFT code, 4 runs (179 atoms): 164 to 386 s each on 8 vCPUs (AMD EPYC, Intel Xeon).", "HSE06 relaxation and single point, in our DFT code, 3 runs (179 atoms): 24 to 30 s each on one H100.", "the whole cell's rough r²SCAN force constants, by finite differences, in our DFT code, 5 runs (179 atoms): 232 to 262 s each on one H100.", "single points in HSE06, DD-PBE0, HISS, with the search for lower states, in our DFT code, 2 runs (179 atoms): 1,046 to 1,073 s each on 16 vCPUs (Intel Xeon).", "HSE06 relaxation and single point, in our DFT code (179 atoms): 887 s on 16 vCPUs (AMD EPYC).", "HSE06 saddle search and single point, in our DFT code (179 atoms): 2,749 s on 16 vCPUs (Intel Xeon).", "the whole cell's rough r²SCAN force constants, by finite differences, in our DFT code, 2 runs (179 atoms): 189 to 217 s each on one H200.", "single points in r²SCAN, HSE06, DD-PBE0, HISS, with the search for lower states, in our DFT code, 2 runs (179 atoms): 40 to 56 s each on one H100."]}